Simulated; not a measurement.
{"formula": "Cs2GeW3O12", "space_group": "C2", "property": "band gap", "method": {"name": "HSE06, without phonons or spin–orbit coupling, but for the values that name the coupling", "program": "dft"}, "notes": ["The change that spin–orbit coupling makes to the gap is from HSE06 made self-consistent with it.", "Coordinates of k are in the reciprocal axes of the conventional cell."], "values": {"band_gap_eV": 4.15, "gap_type": "indirect", "valence_top_at": "zone-boundary point k = (1, 0, −0.5)", "conduction_bottom_at": "zone-boundary point k = (1, 0, 0)", "least_direct_gap_eV": 4.21, "least_direct_gap_at": "zone-boundary point k = (1, 0, 0)", "band_gap_with_spin_orbit_eV": 4.11, "least_direct_gap_with_spin_orbit_eV": 4.19}, "structure": {"cell": {"a": 12.093, "b": 7.357, "c": 7.081, "beta": 122.8}, "sites": [["Cs", "4c", 0.1296, 0, 0.373], ["Ge", "2a", 0, 0.4742, 0], ["W", "2b", 0, 0.5122, 0.5], ["W", "4c", 0.2481, 0.2563, 0.9802], ["O", "4c", 0.0576, 0.4766, 0.3058], ["O", "4c", 0.1235, 0.6564, 0.0571], ["O", "4c", 0.1246, 0.2939, 0.0572], ["O", "4c", 0.1284, 0.6721, 0.6848], ["O", "4c", 0.1318, 0.3014, 0.6831], ["O", "4c", 0.1837, 0.9833, 0.9449]], "relaxed_in": "r²SCAN", "starting_structure": "a guess, made by putting other elements into another crystal's structure, and relaxing or resizing it with learned potentials"}, "ground_state": {"method": "r²SCAN", "program": "dft", "energy_above_hull_meV_per_atom": 0, "band_gap_eV": 3.16, "band_gap_with_spin_orbit_eV": 3.12, "magnetic_order": "none"}, "notes_on_the_results": {"on_the_method": {"known_error": "In our tests on 35 oxides of early transition metals to which it gave over 4 eV, HSE06's gap was always wider than the measured one, mostly an edge of absorption, by 1.0 eV on average."}}, "run_times": {"this_property": ["HSE06 single point with band energies, 2 runs (18 atoms): 20 s (16 k-points, bands at 2 k-points) and 47 s (3×3×3 k-mesh, bands at 5 k-points) on 16 vCPUs (Intel Xeon).", "HSE06+SOC single point with band energies (18 atoms, 16 k-points, bands at 2 k-points): 76 s on 16 vCPUs (AMD EPYC).", "Together these used 38 vCPU-minutes."]}}